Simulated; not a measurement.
{"reaction": "Hf(MeCp)2(CH3)2 + cyclo[CH2SiH2CH2SiH2] → Hf(CH2SiH2CH2SiH2(cyclo[CHCHCHCHC(CH3)]))(MeCp)(CH3)2", "site": "cyclo[CH2SiH2CH2SiH2] stands for a carbosilane ring of two Si. The surface is a low-k SiOCH.", "what": "Exchange, which opens the ring. It breaks Hf–C and Si–C, and makes Hf–C and Si–C.", "abbreviations": {"MeCp": "methylcyclopentadienyl, C6H7"}, "about": "In area-selective deposition, unwanted growth often starts at a few sites or flaws of the surface that should stay bare. This is one first reaction at such a site, of a precursor, a fragment of one, an inhibitor, a co-reactant or a by-product. The second reactant is a small molecule that stands for one site of a surface, and its other groups only cap the bonds that would go on into the solid. It's free in the gas, so it lacks the solid's stiffness, crowding and neighbouring sites, and a cap that bends round and binds can set a value or a trend. Each molecule is taken as a monomer, though some dimerise, as many of Al's do. The entropies and rates are those of two free molecules, so they don't give a chance of sticking to a surface. The reaction was listed by rule, so the same pair may react faster in another way, and its molecules may never have been made. A complex may be held by a cap, and needn't be the lowest. Formulas show which atoms were joined at the start, and no multiple bonds.", "method": {"program": "PySCF 2.15.1, in Gaussian basis sets with density fitting. Elements beyond Kr have scalar-relativistic core potentials, and lighter ones no relativity.", "search": "The learned potential OrbMol-v2 searched each molecule's shapes, conformers and spins. It sought the path from random guesses with the bonds half made, and by drawing the free molecules together, and followed each saddle down on both sides. Isomers of one complex are taken to interconvert freely.", "structures": "The lowest few forms of each molecule and the lowest path's saddles were relaxed in ωB97X-D3(BJ), in def2-TZVP with def2-SVP on C and H. So were that path's intermediates, and the reactants' complex and the deepest one where the potential binds them by over 34 kJ/mol, in one whole spin. That functional also gave the harmonic vibrations (by finite differences), the dipoles, the Mayer bond orders and the Hirshfeld charges, whose free atoms are spherical, spin-restricted Hartree–Fock ones.", "energies": "Single points on those structures in def2-TZVPD, with no counterpoise correction. ωB97M-V is the main method, and each molecule has the spin that is lowest in it. Open shells are unrestricted, and so is a singlet saddle, pair's complex or molecule with a partly filled d shell, where ωB97X-D3(BJ) finds that lower. Those states were tested for stability only in that functional, from which the others start. The d⁰ molecules of Cr, Ru and Os were tested too, unless a doubt says otherwise, but are taken as open shells only where all four functionals prefer that by 8 kJ/mol or more, since exact exchange favours it. Other singlet molecules are restricted and untested. r²SCAN has no exact exchange, and usually puts barriers too low. Spin–orbit coupling is left out, but for the levels of free O, OH and halogen atoms, which are from separate first-order PBE0 runs in our DFT code.", "thermal_terms": "Ideal gases at 1 bar, of rigid rotors with unscaled harmonic vibrations, each in one conformer. The entropy of modes under about 100 cm⁻¹ is damped by Grimme's formula. All the methods share these terms.", "rates": "Transition-state theory from the free reactants over each saddle, with Eckart's tunnelling. That is in series with their meeting, as hard spheres 5 Å across, and with the products' parting, by detailed balance with such a meeting (or for a single product, with its falling apart at kT/h). They're forward rates, in the limit of high pressure, with any complex in a steady state. An error of 10 kJ/mol changes one eightfold at 300 °C. The shared entropies' error can be tenfold too, and isn't in the spread."}, "known_errors": ["Against measurements on small molecules, ωB97M-V missed three of our five marks. Its reaction enthalpies are off by 7 kJ/mol on average (8%) in 27 cases with no transition metal, which passed, and by 20 (24%) in 14 with one, which missed. Its 16 rates of abstraction are off threefold on average, which passed. Its 12 other rates are off twentyfold, and their changes between like cases by 106%, which missed. The worst are its only two of transition metals: Ti(NMe2)4 with NH3 is ten million times too slow, for no known reason, and Fe(CO)4 with H2, which changes spin, 20,000 times too fast. Its 20 activation energies are off by 7 kJ/mol (42%), which missed. In that order CCSD(T), which lacks that Ti case, is off by 6%, 16%, elevenfold, eightfold and 21%. Four more cases have no calculated rate. Nearly all the rates are of silanes and germanes, and none is of Mo, W, Ru, Rh or Ir, nor of an exchange between centres, a silylation, an addition to an oxo or a transfer of O.", "In 47 random cases with a rate, most of them small, a separate search from other random starts gave one over ten times higher in 1 (2%), by 300,000 times, and over ten times lower in 2.", "DFT refines only the potential's lowest saddle for a stage, unless that fails. ", "No site's model was checked against a measurement on a surface. So a small difference between two sites may be chance."], "molecules": {"Hf(MeCp)2(CH3)2": {"spin": "singlet", "reacting_bonds": ["Hf–C 2.49 Å, order 0.36; summed over that group's 5 donor atoms, 1.62"], "charges_e": ["Hf +0.53"], "dipole_D": 1.94, "symmetry_number": 2}, "cyclo[CH2SiH2CH2SiH2]": {"spin": "singlet", "reacting_bonds": ["Si–C 1.89 Å, order 1.03"], "charges_e": ["Si +0.34"], "dipole_D": 0.4, "symmetry_number": 2}, "Hf(CH2SiH2CH2SiH2(cyclo[CHCHCHCHC(CH3)]))(MeCp)(CH3)2": {"spin": "singlet", "reacting_bonds": ["Hf–C 2.23 Å, order 0.92", "Si–C 1.90 Å, order 0.93"], "charges_e": ["Hf +0.64", "Si +0.33"], "dipole_D": 1.62, "symmetry_number": 1}}, "the_parted_bond_in_the_product": "Hf–C 5.22 Å, order 0.00", "reaction_enthalpy_at_298_K_kJ_mol": {"ωB97M-V": 62.7, "PW6B95-D3(BJ)": 74.6, "PBE0-D3(BJ)": 56.1, "r²SCAN-D4": 58.0, "range": "18.5 kJ/mol, 29% of their mean size", "signs": "agree"}, "of_which_zero_point_kJ_mol": -5.5, "reaction_entropy_at_298_K_J_mol_K": -138.0, "ωB97M-V_reaction_free_energy_at_1_bar_kJ_mol": {"100 °C": 115.8, "200 °C": 131.8, "300 °C": 147.9, "400 °C": 164.1}, "paths": [{"whole_spin": "singlet", "tries": 152, "path": "The lowest that one search found. A lower one may exist.", "another_search": "Those tries were in two searches, and the other's path is 1.4 powers of ten slower at 300 °C in ωB97M-V.", "stages": [{"saddle_between": "the reactants' complex and the product, by descents on the potential, whose saddle is like this one", "imaginary_mode_cm-1": "194i", "enthalpy_over_the_free_reactants_at_298_K_kJ_mol": {"ωB97M-V": 211.9, "PW6B95-D3(BJ)": 194.2, "PBE0-D3(BJ)": 196.4, "r²SCAN-D4": 204.4, "range": "17.7 kJ/mol, 9% of their mean size", "signs": "agree"}, "of_which_zero_point_kJ_mol": 7.6, "entropy_at_298_K_J_mol_K": -203.4, "parting": ["Hf–C 2.60 Å, order 0.45; summed over that group's 5 donor atoms, 0.66", "Si–C 2.01 Å, order 0.77"], "forming": ["Hf–C 2.49 Å, order 0.47", "Si–C 2.42 Å, order 0.40"], "other_bonds_between_the_two": ["Hf–H 2.68 Å, order 0.13", "Hf–Si 2.95 Å, order 0.28", "Hf–H 2.15 Å, order 0.21", "C–Si 2.52 Å, order 0.24"], "charge_on_the_first_reactants_atoms_e": 0.0, "structure_Å": "Hf 0.00 0.00 0.00; C -0.99 -2.02 -0.43; H -1.30 -2.20 -1.47; H -0.21 -2.77 -0.21; H -1.85 -2.28 0.21; C 1.20 -0.91 1.68; H 1.64 -1.86 1.33; H 2.03 -0.28 2.03; H 0.58 -1.16 2.56; C -0.54 1.38 3.60; H -1.32 0.64 3.86; H 0.44 0.89 3.63; H -0.56 2.15 4.39; C -0.78 2.03 2.27; C 0.22 2.25 1.28; H 1.27 1.99 1.43; C -0.26 3.27 0.39; H 0.29 3.70 -0.45; C -1.56 3.60 0.75; H -2.22 4.30 0.24; C -1.93 2.80 1.88; H -2.80 2.96 2.51; C -0.55 -0.27 -3.53; H -1.03 -1.25 -3.37; H -1.33 0.50 -3.53; H -0.10 -0.28 -4.54; C 0.50 0.00 -2.49; C 0.86 1.28 -2.00; H 0.38 2.22 -2.28; C 1.95 1.13 -1.10; H 2.45 1.93 -0.57; C 2.26 -0.25 -1.03; H 3.05 -0.70 -0.43; C 1.36 -0.94 -1.88; H 1.33 -2.02 -2.04; C -2.20 1.00 -0.60; H -1.66 1.85 -1.01; H -2.02 0.08 -1.19; Si -4.07 1.05 -0.76; H -4.61 2.38 -0.39; H -4.56 0.70 -2.13; C -4.20 -0.19 0.61; H -3.98 -1.19 0.19; H -5.07 -0.24 1.28; Si -2.58 0.54 1.32; H -2.99 0.67 2.76; H -1.44 -0.46 1.53"}]}], "rates": {"°C": [100, 200, 300, 400], "log10_rate_constant_cm3_per_molecule_and_s": {"ωB97M-V": [-46.7, -40.3, -36.0, -33.0], "PW6B95-D3(BJ)": [-44.2, -38.3, -34.4, -31.7], "PBE0-D3(BJ)": [-44.5, -38.6, -34.6, -31.8], "r²SCAN-D4": [-45.7, -39.4, -35.4, -32.5], "range": [2.5, 2.0, 1.6, 1.3]}, "ωB97M-V_log10_chance_per_collision": [-37.1, -30.7, -26.5, -23.6], "ωB97M-V_limited_at_300_°C_by": "a saddle", "ωB97M-V_tunnelling_factor_at_the_highest_saddle": [1.0, 1.0, 1.0, 1.0]}, "doubts": ["Some of these results are doubtful; see the notes after them."], "notes_on_the_results": {"doubts": ["The highest saddle is also held by another of the model's groups (Hf–H 2.15 Å, order 0.21). Unless that is a neighbouring group of the site itself, a surface may not offer it, so the saddle may lie too low.", "On the potential the singlet saddle's descent towards the reactants stops in a strained form, about 158 kJ/mol over them. The way between the two wasn't sought, so the barrier may be higher."]}, "run_times": ["search over shapes, conformers and spins, with the learned potential OrbMol-v2, 2 runs (35 to 47 atoms): 327 to 787 s each on 16 vCPUs (AMD EPYC).", "ωB97X-D3(BJ) relaxations and vibrations, and single points in four functionals, in PySCF (35 atoms): 4,568 s on 16 vCPUs (AMD EPYC).", "search over shapes, conformers and spins, with the learned potential OrbMol-v2 (12 atoms): 24 s on 4 vCPUs (AMD EPYC).", "ωB97X-D3(BJ) relaxations and vibrations, and single points in four functionals, in PySCF (12 atoms): 348 s on 4 vCPUs (AMD EPYC).", "ωB97X-D3(BJ) relaxations and vibrations, and single points in four functionals, in PySCF (47 atoms): 9,015 s on 32 vCPUs (AMD EPYC).", "search for a reaction's path, with the learned potential OrbMol-v2 (47 atoms): 4,044 s on 16 vCPUs (AMD EPYC).", "ωB97X-D3(BJ) saddle search and vibrations, and single points in four functionals, in PySCF, 2 runs (47 atoms): 10,337 to 17,267 s each on 32 vCPUs (AMD EPYC).", "search for a reaction's path, with the learned potential OrbMol-v2 (47 atoms): 2,878 s on 32 vCPUs (AMD EPYC)."]}